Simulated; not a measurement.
{"formula": "FrK2Ga9", "space_group": "I-4m2", "property": "orbital make-up of the electronic states", "method": {"name": "r²SCAN, with Löwdin's projections of the states", "program": "our DFT code", "known_error": "In our tests on 61 crystals, our DFT code and VASP agreed within 0.05 eV on a centre and 1 point on a share nine times in ten, but another choice of orbitals often changes a share by 10 to 60% of itself, and typically moves a centre by 0.1 eV, or by 0.3 for an early metal's d and 0.7 for a metal's p."}, "notes": ["Our DFT code projects the states on free atoms' orbitals, made orthogonal by Löwdin's method, and our own script averages over energy, so counts and shares are approximate.", "A shell's centre is the mean energy of the middle 80% of its filled states, over all its element's atoms, and its marks are the means around their 10% and 90% points. Its count includes its share of the bonds, so a formally empty shell has one too.", "Energies are from the valence-band top, and states are counted down to −17 eV. A shell may have gaps between its marks, so its centre is a mean and needn't be a level. Weight in a distant band can pull a mark far out, and the centre too.", "The shares of the highest filled and the lowest empty state are means over any states that are degenerate with them. Those within 0.3 eV can differ, since a flatter band nearby can outweigh that state.", "The rest of the states lies in shells that aren't named, such as most elements' outer s, or in no orbital, as between the atoms. Most metals' empty p shells aren't projected on, so their neighbours' counts and shares take in part of that weight.", "The values leave out spin–orbit coupling.", "The remaining notes are on the crystal's structure and ground state.", "Nearly all the compounds of Fr from which the hull is built are copies of like elements' compounds, so a missing competing phase is likelier than usual."], "caution": "The crystal's structure or ground state is in some doubt; see the notes after the results.", "values": {"filled_shells": {"K 3p": {"electrons_per_atom": 6.0, "centre_eV": -15.73, "lower_mark_eV": -15.9, "upper_mark_eV": -15.6}, "Ga 4s": {"electrons_per_atom": 1.1, "centre_eV": -6.29, "lower_mark_eV": -10.0, "upper_mark_eV": -2.7}, "Ga 4p": {"electrons_per_atom": 2.2, "centre_eV": -3.14, "lower_mark_eV": -8.4, "upper_mark_eV": -0.7}}, "shares_within_0.3_eV_of_the_valence_band_top_percent": {"Ga 4p": 85, "Ga 4s": 10, "the rest": 4}, "shares_within_0.3_eV_of_the_conduction_band_bottom_percent": {"Ga 4p": 70, "Ga 4s": 16, "the rest": 14}, "shares_of_the_highest_filled_state_percent": {"Ga 4p": 86, "Ga 4s": 9, "the rest": 4}, "shares_of_the_lowest_empty_state_percent": {"Ga 4p": 79, "Ga 4s": 8, "the rest": 13}}, "structure": {"cell": {"a": 6.253, "c": 15.25}, "sites": [["Fr", "2a", 0, 0, 0], ["K", "4f", 0, 0.5, 0.1284], ["Ga", "2b", 0, 0, 0.5], ["Ga", "8i", 0.2064, 0, 0.2248], ["Ga", "8i", 0.3046, 0, 0.3897]], "relaxed_in": "r²SCAN", "starting_structure": "a guess, made by putting other elements into another crystal's structure, with its cell estimated from like compounds, by learned potentials and a fit to DFT's volumes"}, "ground_state": {"method": "r²SCAN", "program": "our DFT code", "energy_above_hull_meV_per_atom": 13, "magnetic_order": "none"}, "notes_on_the_results": {"notes": ["The highest energy at which K 3p holds most of the states is −15.64 eV, with no empty range between that and the next filled states.", "The remaining notes are on the crystal's structure and ground state.", "In r²SCAN, a gap as narrow as this crystal's is often half the real one, or less."]}, "run_times": {"this_property": ["Our DFT code, r²SCAN single point with density of states (12 atoms, 5×5×5 k-mesh, 10×10×10 k-mesh for the density of states): 22 s on 16 vCPUs (AMD EPYC)."]}}